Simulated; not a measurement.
{"material": "P-4m2 Si₃Ge(112) [diamond structure (110)] on Pa-3 RuTe₂(110)", "family": "junctions of semiconductors and insulators", "design": {"substrate": "RuTe2", "film": "Si3Ge", "fit": 1}, "method": "One abrupt interface between two stoichiometric slabs in vacuum, at 0 K, with the film strained to the substrate. Indices are on the axes of each space group's standard setting. Each crystal was relaxed beforehand in r²SCAN+rVV10 in VASP. The learned potential PET-MAD ranked its faces and endings, and with D3 chose the arrangement, and but for magnetic metals and some other magnets set the film's thinning and inner displacements and each slab's far face, which DFT holds as they are. r²SCAN+rVV10 in our DFT code (PAW, 480 eV, dipole correction) relaxed up to 6 Å on each side of the interface, and the same atoms of each slab alone, for up to three pairs of endings. The values are those of the pair with the highest work of separation less the cost of its two cuts, which is the potential's less what the bare slabs gain in DFT. Band edges are those of the unstrained bulk crystals in HSE06, plus any spin–orbit shift from r²SCAN in VASP, lined up by the atoms' potentials in each slab's middle, and followed to the interface along any field there.", "check_against_measurements": {"summary": "The valence offsets were compared with published measurements on 103 pairs, whatever face was measured, and the conduction offsets on 40, many of them derived from measured gaps. They were 0.91 and 0.93 eV off (root mean square). Half of the valence offsets were within 0.38 eV, but 19 missed by over 1 eV, and the worst by 3.9 eV. Sorted afterwards, those with a face that is said to be made neutral by a partly filled plane, or with a warning of a field, did no better than predicting no change, and those with a gap of over 6 eV were about 1.2 eV off. The work and the dipole are unchecked. About a fifth of the library was added after this comparison: most of its magnets, ordered alloys and semimetals, every crystal of over 24 atoms, and those with Pr, Nd or a noble gas.", "properties": {"valence offset": {"bar": "missed, with a mean error in a change of 0.92 eV, against a bar of 0.35 and 1.76 for predicting no change", "least_change_taken_as_resolved": "0.95 eV"}, "conduction offset": {"bar": "missed, with a mean error in a change of 0.70 eV, against a bar of 0.35 and 1.42 for predicting no change", "least_change_taken_as_resolved": "0.95 eV"}}}, "warnings": ["Si₃Ge is a small ordered cell, which stands for a crystal whose mixed atoms are usually disordered. Its gap and band edges may differ from a random one's by a few tenths of an eV.", "Nothing tests how far the two crystals would react in time, or whether this interface could be grown. Other faces, endings or oxygen contents can give very different values."], "caution": "Some of these results are doubtful; see the notes after them.", "substrate": {"formula": "RuTe2", "space_group": "Pa-3", "lattice_lengths_A": [6.417, 6.417, 6.417], "face": "(110)", "cells_in_the_ending": 1, "outer_planes_before_relaxing": "Te, Ru₂Te₂ at 1.1 Å, Te₂ at 2.3 Å (the cut goes through a plane of Te₂, and leaves it partly filled, with Te)", "on_the_relaxed_bare_face": "each element's outermost atom lies at a depth of 0.0 Å for Te and 1.2 Å for Ru", "hse06_gap_eV": 0.7, "r2scan_rvv10_gap_without_spin_orbit_coupling_eV": 0.26, "spin_orbit_coupling_included": true, "bare_ionisation_energy_eV": 5.59, "bare_electron_affinity_eV": 4.89}, "film": {"formula": "Si3Ge", "space_group": "P-4m2", "lattice_lengths_A": [3.868, 3.868, 5.496], "face": "(112)", "cells_in_the_ending": 1, "outer_planes_before_relaxing": "Si₃Ge, Si₃Ge at 2.0 Å", "on_the_relaxed_bare_face": "each element's outermost atom lies at a depth of 0.0 Å for Ge and 0.2 Å for Si", "note": "The lattice lengths are the unstrained crystal's, and the bare levels the strained film's.", "hse06_gap_eV": 0.82, "r2scan_rvv10_gap_without_spin_orbit_coupling_eV": 0.47, "spin_orbit_coupling_included": true, "bare_ionisation_energy_eV": 5.2, "bare_electron_affinity_eV": 4.37}, "fit": "3 cells of Si₃Ge(112) on 2 of RuTe₂(110), with [20-1] along [1-10], in 116.5 Å² and 276 atoms; the film is strained by −4.2% and −4.4% in the plane and +3.0% along its normal", "values": {"valence_offset_eV": 0.85, "conduction_offset_eV": 0.97, "work_of_separation_J_per_m2": 1.78, "shortest_distance_across_A": 2.4, "interface_dipole_eV": 0.46, "alignment": "a broken gap (type III), with the lower conduction edge in RuTe₂ and the higher valence edge in Si₃Ge"}, "standard_errors": {"valence_offset_eV": 0.2, "conduction_offset_eV": 0.2, "interface_dipole_eV": 0.2}, "definitions": {"valence_offset_eV": "The film's valence edge less the substrate's.", "conduction_offset_eV": "The film's conduction edge less the substrate's.", "work_of_separation_J_per_m2": "The energy to part the interface into two relaxed slabs, with the film still strained.", "shortest_distance_across_A": "The shortest distance between an atom of the substrate and one of the film.", "interface_dipole_eV": "How far joining raises the film's levels against the substrate's, from where a common vacuum level puts them.", "standard_errors": "Rough allowances for tied endings, a field in a slab, charge in r²SCAN's bands or a semimetal's gap on the k-mesh. They aren't statistical, and leave out the method's own error."}, "search": ["the learned potential PET-MAD, with D3's dispersion, relaxed 32 placings, and has a work of separation of 1.83 J/m² for this one", "RuTe₂ ends, before relaxing and in one cell of its face, in Te, Ru₂Te₂ at 1.1 Å, Te₂ at 2.3 Å (the cut goes through a plane of Te₂, and leaves it partly filled, with Te)", "Si₃Ge ends, before relaxing and in one cell of its face, in Si₃Ge, Si₃Ge at 2.0 Å", "Si₃Ge's indices are on its ordered cell's axes, and its (112) is the (110) face of its parent diamond structure", "the far face of Si₃Ge, away from the interface, is capped with hydrogen, which the count of atoms includes"], "other_endings": [], "bonding": "shortest distance across 2.40 Å (Si–Ru, the film's atom first); contacts within 1.17 times their covalent radii and 0.7 Å of both atoms' shortest: Si–Ru 4.3 per nm² at 2.40–2.73 Å, Si–Te 3.4 per nm² at 2.49–2.66 Å, Ge–Te 1.7 per nm² at 2.55–2.70 Å, Ge–Ru 0.9 per nm² at 2.75 Å", "structure": {"cell_A": [[0.0, 9.075, 0.0], [-12.834, 0.0, 0.0], [0.0, 0.0, 60.48]], "symbols": "Te Ru Ru Te Te Te Te Ru Ru Te Te Te Te Ru Ru Te Te Te Te Ru Ru Te Te Te Te Ru Ru Te Te Te Te Ru Ru Te Te Te Te Ru Ru Te Te Te Te Ru Ru Te Te Te Te Ru Ru Te Te Te Te Ru Ru Te Te Te Te Ru Ru Te Te Te Te Ru Ru Te Te Te Te Ru Ru Te Te Te Te Ru Ru Te Te Te Te Ru Ru Te Te Te Te Ru Ru Te Te Te Te Ru Ru Te Te Te Te Ru Ru Te Te Te Te Ru Ru Te Te Te Te Ru Ru Te Te Te Si Ge Si Si Si Ge Si Si Si Ge Si Si Si Ge Si Si Si Ge Si Si Si Ge Si Si Si Ge Si Si Si Ge Si Si Si Ge Si Si Si Ge Si Si Si Ge Si Si Si Ge Si Si H H H H Si Ge Si Si Si Ge Si Si Si Ge Si Si Si Ge Si Si Si Ge Si Si Si Ge Si Si Si Ge Si Si Si Ge Si Si Si Ge Si Si Si Ge Si Si Si Ge Si Si Si Ge Si Si H H H H Si Ge Si Si Si Ge Si Si Si Ge Si Si Si Ge Si Si Si Ge Si Si Si Ge Si Si Si Ge Si Si Si Ge Si Si Si Ge Si Si Si Ge Si Si Si Ge Si Si Si Ge Si Si H H H H", "substrate_atoms": 120, "positions_from_the_learned_potential_A": [[-3.53, 9.02, 6.79], [-3.21, 2.18, 8.06], [-3.27, 6.89, 8.11], [-0.72, 1.11, 7.84], [-5.51, 3.41, 7.88], [-2.34, 4.56, 8.93], [-5.68, 6.81, 8.96], [-6.43, 9.07, 10.17], [-6.39, 4.54, 10.17], [-4.05, 1.15, 10.21], [-2.39, 7.93, 10.23], [-0.82, 2.28, 11.27], [-4.01, 4.55, 11.29], [-3.21, 6.81, 12.44], [-3.21, 2.27, 12.44], [-0.81, 5.66, 12.44], [-5.6, 7.96, 12.44], [-2.39, 0.0, 13.56], [-5.6, 2.27, 13.59], [-6.42, 4.54, 14.71], [-6.42, 0.0, 14.71], [-4.02, 5.69, 14.71], [-2.39, 3.39, 14.71], [-0.81, 6.81, 15.82], [-4.02, 0.0, 15.86], [-3.21, 2.27, 16.98], [-3.21, 6.81, 16.98], [-0.81, 1.12, 16.98], [-5.6, 3.42, 16.98], [-2.39, 4.54, 18.09], [-5.6, 6.81, 18.13], [-6.42, 0.0, 19.24], [-6.42, 4.54, 19.24], [-4.02, 1.15, 19.24], [-2.39, 7.92, 19.24], [-0.81, 2.27, 20.36], [-4.02, 4.54, 20.4], [-3.21, 6.81, 21.51], [-3.21, 2.27, 21.51], [-0.81, 5.66, 21.51], [-5.6, 7.96, 21.51], [-2.39, 0.0, 22.63], [-5.6, 2.27, 22.66], [-6.41, 4.54, 23.78], [-6.42, 0.0, 23.76], [-4.02, 5.69, 23.79], [-2.4, 3.4, 23.78], [-0.8, 6.79, 24.92], [-4.03, 9.06, 24.91], [-3.21, 2.28, 26.04], [-3.23, 6.78, 26.07], [-0.81, 1.15, 25.97], [-5.62, 3.47, 26.08], [-2.46, 4.54, 27.2], [-5.59, 6.74, 27.3], [-6.37, 9.04, 28.16], [-6.53, 4.56, 28.41], [-4.09, 1.1, 28.21], [-2.32, 8.0, 28.23], [-0.93, 2.23, 29.26], [-9.94, 9.02, 6.79], [-9.63, 2.18, 8.06], [-9.69, 6.89, 8.11], [-7.14, 1.11, 7.84], [-11.92, 3.41, 7.88], [-8.75, 4.56, 8.93], [-12.09, 6.81, 8.96], [-0.01, 9.07, 10.17], [-12.81, 4.54, 10.17], [-10.47, 1.15, 10.21], [-8.8, 7.93, 10.23], [-7.24, 2.28, 11.27], [-10.43, 4.55, 11.29], [-9.63, 6.81, 12.44], [-9.63, 2.27, 12.44], [-7.23, 5.66, 12.44], [-12.02, 7.96, 12.44], [-8.81, 0.0, 13.56], [-12.02, 2.27, 13.59], [0.0, 4.54, 14.71], [0.0, 0.0, 14.71], [-10.44, 5.69, 14.71], [-8.81, 3.39, 14.71], [-7.23, 6.81, 15.82], [-10.44, 0.0, 15.86], [-9.63, 2.27, 16.98], [-9.63, 6.81, 16.98], [-7.23, 1.12, 16.98], [-12.02, 3.42, 16.98], [-8.81, 4.54, 18.09], [-12.02, 6.81, 18.13], [0.0, 0.0, 19.24], [0.0, 4.54, 19.24], [-10.44, 1.15, 19.24], [-8.81, 7.92, 19.24], [-7.23, 2.27, 20.36], [-10.44, 4.54, 20.4], [-9.63, 6.81, 21.51], [-9.63, 2.27, 21.51], [-7.23, 5.66, 21.51], [-12.02, 7.96, 21.51], [-8.81, 0.0, 22.63], [-12.02, 2.27, 22.66], [-12.83, 4.54, 23.77], [-0.0, 0.0, 23.76], [-10.44, 5.69, 23.79], [-8.81, 3.4, 23.78], [-7.21, 6.79, 24.93], [-10.45, 9.06, 24.91], [-9.63, 2.29, 26.04], [-9.64, 6.78, 26.07], [-7.23, 1.15, 25.97], [-12.04, 3.46, 26.07], [-8.86, 4.54, 27.22], [-12.0, 6.73, 27.29], [-12.79, 9.03, 28.16], [-0.14, 4.55, 28.39], [-10.51, 1.11, 28.2], [-8.74, 8.01, 28.22], [-7.33, 2.23, 29.27], [-2.97, 8.2, 52.52], [-2.97, 1.44, 52.51], [-5.14, 7.47, 52.49], [-0.76, 2.16, 52.49], [-6.16, 8.19, 50.52], [-1.92, 7.49, 50.52], [-12.61, 1.43, 50.5], [-3.98, 2.16, 50.5], [-0.82, 2.13, 48.54], [-5.12, 7.48, 48.52], [-2.99, 1.43, 48.52], [-2.91, 8.22, 48.5], [-4.03, 2.14, 46.55], [-12.61, 1.43, 46.54], [-1.92, 7.47, 46.52], [-6.12, 8.2, 46.51], [-2.95, 8.19, 44.55], [-2.98, 1.44, 44.54], [-5.12, 7.47, 44.53], [-0.77, 2.16, 44.51], [-6.15, 8.2, 42.55], [-1.91, 7.5, 42.54], [-12.61, 1.43, 42.53], [-3.98, 2.17, 42.52], [-0.8, 2.16, 40.56], [-5.11, 7.5, 40.54], [-2.97, 1.44, 40.53], [-2.9, 8.22, 40.52], [-4.01, 2.16, 38.56], [-12.59, 1.46, 38.55], [-1.9, 7.5, 38.54], [-6.1, 8.23, 38.52], [-2.93, 8.22, 36.56], [-2.96, 1.47, 36.55], [-5.1, 7.5, 36.54], [-0.75, 2.19, 36.52], [-6.1, 8.14, 34.51], [-1.91, 7.53, 34.55], [-12.53, 1.4, 34.67], [-3.94, 2.21, 34.53], [-0.81, 2.29, 32.9], [-5.11, 7.4, 32.42], [-2.91, 1.47, 32.56], [-2.95, 8.25, 32.53], [-3.84, 2.29, 30.56], [-4.23, 4.58, 30.0], [-1.82, 7.39, 30.7], [-6.13, 8.38, 30.48], [-2.19, 7.64, 53.67], [-3.76, 2.03, 53.69], [-5.91, 7.98, 53.66], [-12.82, 1.62, 53.65], [-7.25, 2.15, 52.52], [-7.25, 4.47, 52.51], [-9.42, 1.42, 52.49], [-5.04, 5.18, 52.49], [-10.44, 2.14, 50.52], [-6.2, 1.44, 50.52], [-4.06, 4.45, 50.5], [-8.26, 5.18, 50.5], [-5.09, 5.16, 48.54], [-9.39, 1.43, 48.52], [-7.27, 4.45, 48.52], [-7.19, 2.17, 48.5], [-8.3, 5.16, 46.55], [-4.06, 4.46, 46.54], [-6.2, 1.42, 46.52], [-10.4, 2.15, 46.51], [-7.23, 2.14, 44.55], [-7.26, 4.46, 44.54], [-9.4, 1.42, 44.53], [-5.05, 5.18, 44.51], [-10.43, 2.15, 42.55], [-6.18, 1.45, 42.54], [-4.05, 4.46, 42.53], [-8.25, 5.19, 42.52], [-5.08, 5.18, 40.56], [-9.39, 1.45, 40.54], [-7.25, 4.46, 40.53], [-7.18, 2.17, 40.52], [-8.28, 5.19, 38.56], [-4.04, 4.49, 38.55], [-6.18, 1.45, 38.54], [-10.38, 2.18, 38.52], [-7.21, 2.17, 36.56], [-7.24, 4.49, 36.55], [-9.38, 1.45, 36.54], [-5.03, 5.21, 36.52], [-10.39, 2.18, 34.57], [-6.11, 1.4, 34.68], [-4.05, 4.51, 34.49], [-8.25, 5.24, 34.5], [-4.99, 5.06, 32.37], [-9.31, 1.46, 32.57], [-7.26, 4.57, 32.49], [-7.17, 2.32, 32.85], [-8.06, 5.08, 30.26], [-8.24, 7.37, 30.76], [-5.94, 1.48, 31.16], [-10.26, 2.31, 30.54], [-6.47, 1.59, 53.67], [-8.03, 5.06, 53.69], [-10.19, 1.93, 53.66], [-4.27, 4.65, 53.65], [-11.52, 5.17, 52.52], [-11.53, 7.49, 52.51], [-0.86, 4.45, 52.49], [-9.31, 8.21, 52.49], [-1.88, 5.16, 50.52], [-10.48, 4.47, 50.52], [-8.34, 7.48, 50.5], [-12.54, 8.21, 50.5], [-9.37, 8.18, 48.54], [-0.84, 4.46, 48.52], [-11.55, 7.48, 48.52], [-11.47, 5.19, 48.5], [-12.58, 8.19, 46.55], [-8.33, 7.48, 46.54], [-10.48, 4.44, 46.52], [-1.85, 5.18, 46.51], [-11.51, 5.17, 44.55], [-11.54, 7.49, 44.54], [-0.85, 4.45, 44.53], [-9.33, 8.21, 44.51], [-1.88, 5.17, 42.55], [-10.46, 4.47, 42.54], [-8.33, 7.48, 42.53], [-12.53, 8.22, 42.52], [-9.36, 8.21, 40.56], [-0.83, 4.48, 40.54], [-11.53, 7.49, 40.53], [-11.46, 5.2, 40.52], [-12.56, 8.21, 38.56], [-8.31, 7.51, 38.55], [-10.46, 4.47, 38.54], [-1.83, 5.21, 38.52], [-11.49, 5.2, 36.56], [-11.52, 7.52, 36.55], [-0.83, 4.48, 36.54], [-9.31, 8.24, 36.52], [-1.86, 5.2, 34.54], [-10.48, 4.51, 34.48], [-8.31, 7.52, 34.56], [-12.51, 8.18, 34.47], [-9.41, 8.2, 32.61], [-0.88, 4.57, 32.45], [-11.54, 7.42, 32.44], [-11.41, 5.12, 32.33], [-12.54, 8.3, 30.48], [-12.36, 1.44, 31.22], [-10.52, 4.57, 30.11], [-1.71, 5.14, 30.2], [-10.74, 4.62, 53.67], [-12.31, 8.08, 53.69], [-1.63, 4.96, 53.66], [-8.54, 7.67, 53.65]], "relaxed_positions_A": [[-3.53, 9.02, 6.79], [-3.21, 2.18, 8.06], [-3.27, 6.89, 8.11], [-0.72, 1.11, 7.84], [-5.51, 3.41, 7.88], [-2.34, 4.56, 8.93], [-5.68, 6.81, 8.96], [-6.43, 9.07, 10.17], [-6.39, 4.54, 10.17], [-4.05, 1.15, 10.21], [-2.39, 7.93, 10.23], [-0.82, 2.28, 11.27], [-4.01, 4.55, 11.29], [-3.21, 6.81, 12.44], [-3.21, 2.27, 12.44], [-0.81, 5.66, 12.44], [-5.6, 7.96, 12.44], [-2.39, 0.0, 13.56], [-5.6, 2.27, 13.59], [-6.42, 4.54, 14.71], [-6.42, 0.0, 14.71], [-4.02, 5.69, 14.71], [-2.39, 3.39, 14.71], [-0.81, 6.81, 15.82], [-4.02, 0.0, 15.86], [-3.21, 2.27, 16.98], [-3.21, 6.81, 16.98], [-0.81, 1.12, 16.98], [-5.6, 3.42, 16.98], [-2.39, 4.54, 18.09], [-5.6, 6.81, 18.13], [-6.42, 0.0, 19.24], [-6.42, 4.54, 19.24], [-4.02, 1.15, 19.24], [-2.39, 7.92, 19.24], [-0.81, 2.27, 20.36], [-4.02, 4.54, 20.4], [-3.21, 6.81, 21.51], [-3.21, 2.27, 21.51], [-0.81, 5.66, 21.51], [-5.6, 7.96, 21.51], [-2.39, 0.0, 22.63], [-5.6, 2.27, 22.66], [-6.41, 4.55, 23.78], [-6.42, 0.01, 23.77], [-4.02, 5.7, 23.79], [-2.39, 3.4, 23.78], [-0.8, 6.79, 24.93], [-4.03, 9.07, 24.93], [-3.21, 2.3, 26.07], [-3.23, 6.77, 26.1], [-0.81, 1.16, 25.97], [-5.61, 3.48, 26.08], [-2.44, 4.55, 27.22], [-5.61, 6.74, 27.3], [-6.38, 9.03, 28.16], [-6.58, 4.56, 28.44], [-4.11, 1.13, 28.22], [-2.33, 8.02, 28.25], [-0.93, 2.23, 29.25], [-9.94, 9.02, 6.79], [-9.63, 2.18, 8.06], [-9.69, 6.89, 8.11], [-7.14, 1.11, 7.84], [-11.92, 3.41, 7.88], [-8.75, 4.56, 8.93], [-12.09, 6.81, 8.96], [-0.01, 9.07, 10.17], [-12.81, 4.54, 10.17], [-10.47, 1.15, 10.21], [-8.8, 7.93, 10.23], [-7.24, 2.28, 11.27], [-10.43, 4.55, 11.29], [-9.63, 6.81, 12.44], [-9.63, 2.27, 12.44], [-7.23, 5.66, 12.44], [-12.02, 7.96, 12.44], [-8.81, 0.0, 13.56], [-12.02, 2.27, 13.59], [0.0, 4.54, 14.71], [0.0, 0.0, 14.71], [-10.44, 5.69, 14.71], [-8.81, 3.39, 14.71], [-7.23, 6.81, 15.82], [-10.44, 0.0, 15.86], [-9.63, 2.27, 16.98], [-9.63, 6.81, 16.98], [-7.23, 1.12, 16.98], [-12.02, 3.42, 16.98], [-8.81, 4.54, 18.09], [-12.02, 6.81, 18.13], [0.0, 0.0, 19.24], [0.0, 4.54, 19.24], [-10.44, 1.15, 19.24], [-8.81, 7.92, 19.24], [-7.23, 2.27, 20.36], [-10.44, 4.54, 20.4], [-9.63, 6.81, 21.51], [-9.63, 2.27, 21.51], [-7.23, 5.66, 21.51], [-12.02, 7.96, 21.51], [-8.81, 0.0, 22.63], [-12.02, 2.27, 22.66], [-12.83, 4.54, 23.78], [-0.0, 0.01, 23.77], [-10.44, 5.7, 23.78], [-8.81, 3.4, 23.78], [-7.21, 6.79, 24.93], [-10.45, 9.07, 24.92], [-9.63, 2.3, 26.05], [-9.65, 6.78, 26.09], [-7.23, 1.16, 25.96], [-12.02, 3.47, 26.07], [-8.88, 4.55, 27.2], [-12.0, 6.75, 27.3], [-12.79, 9.03, 28.17], [-0.09, 4.56, 28.45], [-10.52, 1.12, 28.2], [-8.75, 8.02, 28.23], [-7.36, 2.22, 29.25], [-2.98, 8.18, 52.52], [-2.98, 1.42, 52.52], [-5.15, 7.45, 52.49], [-0.77, 2.14, 52.49], [-6.17, 8.17, 50.53], [-1.94, 7.47, 50.52], [-12.63, 1.41, 50.5], [-3.99, 2.14, 50.5], [-0.83, 2.11, 48.54], [-5.13, 7.46, 48.52], [-3.0, 1.41, 48.52], [-2.93, 8.2, 48.5], [-4.04, 2.12, 46.55], [-12.62, 1.41, 46.54], [-1.93, 7.45, 46.52], [-6.14, 8.18, 46.51], [-2.96, 8.17, 44.55], [-2.99, 1.42, 44.54], [-5.14, 7.46, 44.53], [-0.79, 2.14, 44.51], [-6.17, 8.18, 42.56], [-1.92, 7.48, 42.54], [-12.62, 1.41, 42.53], [-3.99, 2.15, 42.52], [-0.82, 2.14, 40.56], [-5.12, 7.48, 40.55], [-2.99, 1.42, 40.53], [-2.91, 8.21, 40.52], [-4.02, 2.14, 38.56], [-12.6, 1.44, 38.55], [-1.91, 7.48, 38.54], [-6.12, 8.21, 38.52], [-2.94, 8.2, 36.56], [-2.97, 1.45, 36.55], [-5.12, 7.48, 36.54], [-0.77, 2.17, 36.53], [-6.12, 8.13, 34.51], [-1.92, 7.51, 34.56], [-12.53, 1.37, 34.68], [-3.95, 2.19, 34.53], [-0.81, 2.28, 32.92], [-5.15, 7.4, 32.42], [-2.92, 1.45, 32.56], [-2.97, 8.22, 32.56], [-3.87, 2.31, 30.59], [-4.29, 4.58, 29.97], [-1.83, 7.36, 30.74], [-6.15, 8.36, 30.46], [-2.2, 7.63, 53.67], [-3.77, 2.02, 53.69], [-5.93, 7.96, 53.66], [-12.83, 1.6, 53.65], [-7.26, 2.13, 52.52], [-7.26, 4.45, 52.52], [-9.43, 1.4, 52.49], [-5.05, 5.16, 52.49], [-10.45, 2.12, 50.53], [-6.21, 1.42, 50.52], [-4.07, 4.43, 50.5], [-8.27, 5.17, 50.5], [-5.11, 5.14, 48.54], [-9.41, 1.41, 48.52], [-7.28, 4.43, 48.52], [-7.2, 2.15, 48.5], [-8.32, 5.14, 46.55], [-4.07, 4.44, 46.54], [-6.21, 1.4, 46.52], [-10.42, 2.13, 46.51], [-7.24, 2.12, 44.55], [-7.27, 4.45, 44.54], [-9.42, 1.41, 44.53], [-5.06, 5.17, 44.51], [-10.45, 2.13, 42.56], [-6.2, 1.43, 42.54], [-4.06, 4.44, 42.53], [-8.27, 5.17, 42.52], [-5.09, 5.16, 40.56], [-9.4, 1.43, 40.55], [-7.27, 4.45, 40.53], [-7.19, 2.16, 40.52], [-8.3, 5.17, 38.56], [-4.05, 4.47, 38.55], [-6.19, 1.43, 38.54], [-10.4, 2.16, 38.52], [-7.22, 2.15, 36.56], [-7.25, 4.47, 36.55], [-9.4, 1.43, 36.54], [-5.04, 5.19, 36.53], [-10.39, 2.17, 34.57], [-6.12, 1.38, 34.7], [-4.07, 4.48, 34.47], [-8.26, 5.21, 34.5], [-5.01, 5.07, 32.36], [-9.33, 1.46, 32.56], [-7.3, 4.55, 32.46], [-7.18, 2.3, 32.87], [-8.13, 5.06, 30.25], [-8.25, 7.34, 30.8], [-5.97, 1.46, 31.17], [-10.27, 2.33, 30.55], [-6.48, 1.58, 53.67], [-8.05, 5.04, 53.69], [-10.2, 1.91, 53.66], [-4.28, 4.63, 53.65], [-11.54, 5.15, 52.52], [-11.54, 7.47, 52.52], [-0.87, 4.43, 52.49], [-9.33, 8.19, 52.49], [-1.89, 5.14, 50.53], [-10.49, 4.45, 50.52], [-8.35, 7.46, 50.5], [-12.55, 8.19, 50.5], [-9.39, 8.16, 48.54], [-0.85, 4.44, 48.52], [-11.56, 7.46, 48.52], [-11.48, 5.17, 48.5], [-12.59, 8.17, 46.55], [-8.35, 7.46, 46.54], [-10.49, 4.42, 46.52], [-1.86, 5.16, 46.51], [-11.52, 5.15, 44.55], [-11.55, 7.47, 44.54], [-0.86, 4.43, 44.53], [-9.34, 8.19, 44.51], [-1.89, 5.16, 42.56], [-10.48, 4.45, 42.54], [-8.34, 7.46, 42.53], [-12.54, 8.2, 42.52], [-9.37, 8.19, 40.56], [-0.84, 4.46, 40.55], [-11.54, 7.47, 40.53], [-11.47, 5.18, 40.52], [-12.57, 8.19, 38.56], [-8.33, 7.49, 38.55], [-10.47, 4.45, 38.54], [-1.84, 5.19, 38.52], [-11.5, 5.18, 36.56], [-11.53, 7.5, 36.55], [-0.84, 4.46, 36.54], [-9.32, 8.22, 36.53], [-1.87, 5.19, 34.54], [-10.5, 4.5, 34.47], [-8.33, 7.49, 34.56], [-12.52, 8.15, 34.46], [-9.43, 8.2, 32.63], [-0.89, 4.56, 32.46], [-11.56, 7.4, 32.42], [-11.41, 5.1, 32.3], [-12.55, 8.28, 30.46], [-12.37, 1.41, 31.22], [-10.69, 4.56, 30.0], [-1.66, 5.12, 30.22], [-10.76, 4.6, 53.67], [-12.32, 8.07, 53.69], [-1.65, 4.94, 53.66], [-8.56, 7.65, 53.65]], "largest_force_eV_per_A": 0.064}, "notes_on_the_results": {"warnings": ["Alone, the slab of RuTe₂ has states deep in its gap, as a face that isn't fully reconstructed does. Its bare levels, the dipole and the work may therefore be far from a real surface's, and so may the line-up where the crystals hardly bond.", "The slab of Si₃Ge carries a field, by which its levels are put 0.15 eV higher at the interface than in its middle. The values are less sure for that.", "Alone, the slab of Si₃Ge has states deep in its gap, as a face that isn't fully reconstructed does. Its bare levels, the dipole and the work may therefore be far from a real surface's, and so may the line-up where the crystals hardly bond.", "In r²SCAN's narrower gaps the two crystals' bands overlap, so charge that passes between them may make the offsets too small."]}, "run_times": ["structure search with the learned potential PET-MAD and D3 (276 atoms): 1,146 s on 16 vCPUs (AMD EPYC).", "r²SCAN+rVV10 potentials and edges of a bulk crystal in our DFT code, 2 runs (4 to 12 atoms): 4 to 9 s each on 16 vCPUs (AMD EPYC).", "HSE06 band edges of a bulk crystal in our DFT code, 2 runs (4 to 12 atoms): 7 to 16 s each on 16 vCPUs (AMD EPYC, Intel Xeon).", "r²SCAN+rVV10 relaxation of a slab in our DFT code, 3 runs (120 to 276 atoms): 174 to 1,262 s each on 16 vCPUs (AMD EPYC, Intel Xeon).", "r²SCAN+rVV10 single point of a slab in our DFT code (276 atoms): 411 s on 60 vCPUs (AMD EPYC).", "r²SCAN+rVV10 single point of a slab in our DFT code, 2 runs (120 to 156 atoms): 91 to 128 s each on 16 vCPUs (AMD EPYC)."]}